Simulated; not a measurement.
{"formula": "La3YS4", "space_group": "C2/m", "property": "plasma frequency and Fermi velocity", "method": {"name": "r²SCAN", "program": "The DFT code and BoltzTraP2 26.3.1", "known_error": "In our tests on 28 metals, its plasma frequencies missed the measured ones by 13% in the median and were mostly too high, most of all in the magnets Fe and FeSn, at 1.7 and 2.6 times the measured."}, "notes": ["BoltzTraP2 interpolated the bands from 6995 irreducible k-points. The sums over the Fermi surface are at 300 K, without spin–orbit coupling. The plasma frequency is Drude's, unscreened. All electrons are taken to have one mean free path λ, which isn't calculated. Correlations that make electrons heavier are left out."], "values": {"plasma_frequency_eV": 5.12, "rms_fermi_velocity_1e5_m_per_s": 6.59, "resistivity_times_mean_free_path_1e-16_ohm_m2": 13.3, "lowest_plasma_frequency_eV": 4.89, "highest_plasma_frequency_eV": 5.27, "resistivity_times_mean_free_path_along_best_axis_1e-16_ohm_m2": 12.6, "resistivity_times_mean_free_path_along_worst_axis_1e-16_ohm_m2": 14.3}, "structure": {"cell": {"a": 13.63, "b": 4.092, "c": 7.101, "beta": 100.11}, "sites": [["La", "2a", 0, 0, 0], ["La", "4i", 0.2541, 0, 0.7531], ["Y", "2d", 0, 0.5, 0.5], ["S", "4i", 0.1173, 0, 0.3861], ["S", "4i", 0.3783, 0, 0.1398]], "relaxed_in": "r²SCAN", "starting_structure": "a guess, made by putting other elements into another crystal's structure, and relaxing or resizing it with learned potentials"}, "ground_state": {"method": "r²SCAN", "program": "dft", "energy_above_hull_meV_per_atom": 7, "magnetic_order": "none"}, "notes_on_the_results": {"notes": ["The plasma frequency is 5.27 eV along a, 5.17 along b and 4.89 normal to the ab plane, with a root mean square of 5.12. On their own k-mesh, these sums have 0.56 states per eV and atom at the Fermi level.", "The resistivity times λ is 12.6 × 10⁻¹⁶ Ω m² at 3° from a, 13.0 along b and 14.3 at 3° from the normal to the ab plane, with a harmonic mean of 13.3."]}, "run_times": {"this_property": ["r²SCAN single point with band energies, 12 runs (8 atoms, 240 k-points): from 12 s (bands at 121 k-points) to 75 s (bands at 2,130 k-points) on 16 vCPUs (AMD EPYC), summing to 5.6 min.", "BoltzTraP2, band interpolation and Boltzmann transport, 4 runs (8 atoms, 5 bands): from 8 s (121 irreducible k-points) to 33 s (2,130 irreducible k-points) on 4 vCPUs (AMD EPYC), summing to 64 s.", "BoltzTraP2, band interpolation and Boltzmann transport (8 atoms, 5 bands, 6,995 irreducible k-points): 3.4 min on 32 vCPUs (Intel Xeon).", "Together these used 3.4 vCPU-hours."]}}